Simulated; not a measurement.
{"series": "Diffusion of the host's own atoms along the Σ7 (321)[-111] symmetric tilt boundary of metals", "what_changes": "the host", "about": "These values are gathered from the members' own records, and the series may have further members that aren't given here. A pair of members is compared in the methods that have both. The methods disagree on it if two put it in opposite orders, each by more than any stated margin, and it's otherwise too close to tell if one is within that margin. Signs are counted likewise. A percentage is null where the mean size is within the margin. Agreement between methods doesn't show that they're right.", "quantities": [{"quantity": "activation energy in the easiest direction, in eV", "methods_and_checks": ["r²SCAN forms and saddles in the DFT code, from a learned potential's search, with the other methods as single points on those structures, scaled to their own lattices. They're at 0 K, with one defect in a small periodic cell. Each activation energy counts from the lowest state in its own cell, so a boundary that binds the mover can have a higher one than the crystal and still carry more. H, B, C, N and O were made to travel only as interstitials. This sort missed its lab check, of activation energies in metals. Differences between guests in one metal were off by 0.41 eV, or 148% of their measured size. Differences between metals' self-diffusion were off by 0.50 eV, or 54% of their measured size. Most guests' measurements are of the triple product, which includes segregation, and were compared with the route's top over the guest in the perfect crystal. The median of three of our higher-energy boundaries stood for a polycrystal. Each was taken in its easiest direction, though a real polycrystal needs the harder ones too."], "members": [{"member": "Al (fcc)", "r²SCAN": 0.75, "PBEsol": 0.76, "RPBE": 0.67}, {"member": "Cu (fcc)", "r²SCAN": 0.9, "PBEsol": 0.95, "RPBE": 0.77}, {"member": "Mo (bcc)", "r²SCAN": 2.26, "PBEsol": 2.24, "RPBE": 2.11}, {"member": "Rh (fcc)", "r²SCAN": 1.6, "PBEsol": 1.72, "RPBE": 1.45}, {"member": "Ta (bcc)", "note": "For the Ta interstitial, at the boundary: the host can rebuild around it into a structure that is 0.13 eV lower in r²SCAN, at the relaxations' settings. That was set aside, so its forms here are only metastable, and a route through rebuilt ones might have a lower top.", "r²SCAN": 2.09, "PBEsol": 2.12, "RPBE": 2.02}, {"member": "W (bcc)", "r²SCAN": 3.04, "PBEsol": 2.95, "RPBE": 2.84}, {"member": "Ir (fcc)", "r²SCAN": 2.1, "PBEsol": 2.22, "RPBE": 1.93}, {"member": "Au (fcc)", "r²SCAN": 0.53, "PBEsol": 0.63, "RPBE": 0.4}], "agreement": {"margin": 0.05, "all methods": {"on_each_member's_sign": {"agree": 8, "disagree": 0}, "on_each_pair's_order": {"agree": 26, "disagree": 1, "too_close_to_tell": 1}}, "PBEsol against r²SCAN": {"on_each_member's_sign": {"agree": 8, "disagree": 0}, "on_each_pair's_order": {"agree": 26, "disagree": 0, "too_close_to_tell": 2}, "mean_difference": 0.04, "mean_absolute_difference_as_percent_of_the_mean_size": 4.1, "mean_absolute_difference_in_changes_between_members_as_percent_of_their_mean_size": 8.4}, "RPBE against r²SCAN": {"on_each_member's_sign": {"agree": 8, "disagree": 0}, "on_each_pair's_order": {"agree": 27, "disagree": 0, "too_close_to_tell": 1}, "mean_difference": -0.135, "mean_absolute_difference_as_percent_of_the_mean_size": 8.1, "mean_absolute_difference_in_changes_between_members_as_percent_of_their_mean_size": 4.9}}}, {"quantity": "activation energy in the easiest direction less the perfect crystal's, in eV", "methods_and_checks": ["r²SCAN forms and saddles in the DFT code, from a learned potential's search, with the other methods as single points on those structures, scaled to their own lattices. They're at 0 K, with one defect in a small periodic cell. Each activation energy counts from the lowest state in its own cell, so a boundary that binds the mover can have a higher one than the crystal and still carry more. H, B, C, N and O were made to travel only as interstitials. This sort missed its lab check, of activation energies in metals. Differences between guests in one metal were off by 0.41 eV, or 148% of their measured size. Differences between metals' self-diffusion were off by 0.50 eV, or 54% of their measured size. Most guests' measurements are of the triple product, which includes segregation, and were compared with the route's top over the guest in the perfect crystal. The median of three of our higher-energy boundaries stood for a polycrystal. Each was taken in its easiest direction, though a real polycrystal needs the harder ones too."], "members": [{"member": "Al (fcc)", "r²SCAN": -0.76, "PBEsol": -0.63, "RPBE": -0.57}, {"member": "Cu (fcc)", "r²SCAN": -1.06, "PBEsol": -1.12, "RPBE": -0.92}, {"member": "Mo (bcc)", "r²SCAN": -2.15, "PBEsol": -1.98, "RPBE": -1.84}, {"member": "Rh (fcc)", "r²SCAN": -2.1, "PBEsol": -2.36, "RPBE": -1.99}, {"member": "Ta (bcc)", "note": "For the Ta interstitial, at the boundary: the host can rebuild around it into a structure that is 0.13 eV lower in r²SCAN, at the relaxations' settings. That was set aside, so its forms here are only metastable, and a route through rebuilt ones might have a lower top.", "r²SCAN": -1.8, "PBEsol": -1.72, "RPBE": -1.55}, {"member": "W (bcc)", "r²SCAN": -2.44, "PBEsol": -2.19, "RPBE": -2.04}, {"member": "Ir (fcc)", "r²SCAN": -2.22, "PBEsol": -2.48, "RPBE": -2.14}, {"member": "Au (fcc)", "r²SCAN": -0.41, "PBEsol": -0.66, "RPBE": -0.36}], "agreement": {"margin": 0.05, "all methods": {"on_each_member's_sign": {"agree": 8, "disagree": 0}, "on_each_pair's_order": {"agree": 24, "disagree": 2, "too_close_to_tell": 2}}, "PBEsol against r²SCAN": {"on_each_member's_sign": {"agree": 8, "disagree": 0}, "on_each_pair's_order": {"agree": 24, "disagree": 2, "too_close_to_tell": 2}, "mean_difference": -0.025, "mean_absolute_difference_as_percent_of_the_mean_size": 11.3, "mean_absolute_difference_in_changes_between_members_as_percent_of_their_mean_size": 27.9}, "RPBE against r²SCAN": {"on_each_member's_sign": {"agree": 8, "disagree": 0}, "on_each_pair's_order": {"agree": 25, "disagree": 1, "too_close_to_tell": 2}, "mean_difference": 0.191, "mean_absolute_difference_as_percent_of_the_mean_size": 11.8, "mean_absolute_difference_in_changes_between_members_as_percent_of_their_mean_size": 16.2}}}]}